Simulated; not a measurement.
{"reaction": "PtH(MeCp)(CH3)2 + AlH3 → PtH2(MeCp)(CH3) + AlH2(CH3)", "what": "Exchange of ligands in the gas: CH3 on Pt changes places with H on the Al of AlH3.", "abbreviations": {"MeCp": "methylcyclopentadienyl, C6H7"}, "about": "One reaction of two uncharged molecules in the gas. The first is a precursor for atomic layer or chemical vapour deposition, a fragment of one or the product of its earlier exchanges, and the other a co-reactant, etchant, by-product or radical that it may meet. Such reactions run where doses overlap, and are only analogues of those on a surface. The reaction was listed by rule, so the same pair may react faster in another way, and its molecules may never have been made. Each is taken as a monomer, though some, such as BH3 and many of Al's, dimerise. Formulas show which atoms are joined, and no multiple bonds.", "method": {"program": "PySCF 2.15.1, in Gaussian basis sets with density fitting. Elements beyond Kr have scalar-relativistic core potentials, and lighter ones no relativity.", "search": "The learned potential OrbMol-v2 searched each molecule's shapes, conformers and spins. It sought the path from random guesses with the bonds half made, and by drawing the free molecules together, and followed each saddle down on both sides. Isomers of one complex are taken to interconvert freely.", "structures": "The lowest few forms of each molecule and the lowest path's saddles were relaxed in ωB97X-D3(BJ), in def2-TZVP with def2-SVP on C and H. So were that path's intermediates, and the reactants' complex and the deepest one where the potential binds them by over 34 kJ/mol, in one whole spin. That functional also gave the harmonic vibrations (by finite differences), the dipoles, the Mayer bond orders and the Hirshfeld charges, whose free atoms are spherical, spin-restricted Hartree–Fock ones.", "energies": "Single points on those structures in def2-TZVPD, with no counterpoise correction. ωB97M-V is the main method, and each molecule has the spin that is lowest in it. Open shells are unrestricted, and so is a singlet saddle, pair's complex or molecule with a partly filled d shell, where ωB97X-D3(BJ) finds that lower. Those states were tested for stability only in that functional, from which the others start. The d⁰ molecules of Cr, Ru and Os were tested too, unless a doubt says otherwise, but are taken as open shells only where all four functionals prefer that by 8 kJ/mol or more, since exact exchange favours it. Other singlet molecules are restricted and untested. r²SCAN has no exact exchange, and usually puts barriers too low. Spin–orbit coupling is left out, but for the levels of free O, OH and halogen atoms, which are from separate first-order PBE0 runs in our DFT code.", "thermal_terms": "Ideal gases at 1 bar, of rigid rotors with unscaled harmonic vibrations, each in one conformer. The entropy of modes under about 100 cm⁻¹ is damped by Grimme's formula. All the methods share these terms.", "rates": "Transition-state theory from the free reactants over each saddle, with Eckart's tunnelling. That is in series with their meeting, as hard spheres 5 Å across, and with the products' parting, by detailed balance with such a meeting (or for a single product, with its falling apart at kT/h). They're forward rates, in the limit of high pressure, with any complex in a steady state. An error of 10 kJ/mol changes one eightfold at 300 °C. The shared entropies' error can be tenfold too, and isn't in the spread."}, "known_errors": ["Against measurements on small molecules, ωB97M-V missed three of our five marks. Its reaction enthalpies are off by 7 kJ/mol on average (8%) in 27 cases with no transition metal, which passed, and by 20 (24%) in 14 with one, which missed. Its 16 rates of abstraction are off threefold on average, which passed. Its 12 other rates are off twentyfold, and their changes between like cases by 106%, which missed. The worst are its only two of transition metals: Ti(NMe2)4 with NH3 is ten million times too slow, for no known reason, and Fe(CO)4 with H2, which changes spin, 20,000 times too fast. Its 20 activation energies are off by 7 kJ/mol (42%), which missed. In that order CCSD(T), which lacks that Ti case, is off by 6%, 16%, elevenfold, eightfold and 21%. Four more cases have no calculated rate. Nearly all the rates are of silanes and germanes, and none is of Mo, W, Ru, Rh or Ir, nor of an exchange between centres, a silylation, an addition to an oxo or a transfer of O.", "In 47 random cases with a rate, most of them small, a separate search from other random starts gave one over ten times higher in 1 (2%), by 300,000 times, and over ten times lower in 2.", "DFT refines only the potential's lowest saddle for a stage, unless that fails. "], "molecules": {"PtH(MeCp)(CH3)2": {"spin": "singlet", "reacting_bonds": ["Pt–C 2.06 Å, order 0.92"], "charges_e": ["Pt +0.41"], "dipole_D": 1.85, "symmetry_number": 1}, "AlH3": {"spin": "singlet", "reacting_bonds": ["Al–H 1.59 Å, order 0.95"], "charges_e": ["Al +0.49"], "dipole_D": 0.0, "symmetry_number": 6}, "PtH2(MeCp)(CH3)": {"spin": "singlet", "reacting_bonds": ["Pt–H 1.55 Å, order 0.87"], "charges_e": ["Pt +0.34"], "dipole_D": 2.11, "symmetry_number": 1}, "AlH2(CH3)": {"spin": "singlet", "reacting_bonds": ["Al–C 1.95 Å, order 1.07"], "charges_e": ["Al +0.52"], "dipole_D": 0.82, "symmetry_number": 2}}, "reaction_enthalpy_at_298_K_kJ_mol": {"ωB97M-V": -67.2, "PW6B95-D3(BJ)": -64.3, "PBE0-D3(BJ)": -66.4, "r²SCAN-D4": -66.8, "range": "2.9 kJ/mol, 4% of their mean size", "signs": "agree"}, "of_which_zero_point_kJ_mol": 1.9, "reaction_entropy_at_298_K_J_mol_K": 21.1, "ωB97M-V_reaction_free_energy_at_1_bar_kJ_mol": {"100 °C": -75.0, "200 °C": -77.1, "300 °C": -79.1, "400 °C": -81.2}, "paths": [{"whole_spin": "singlet", "tries": 192, "path": "The lowest found. A lower one may exist.", "stages": [{"imaginary_mode_cm-1": "342i", "enthalpy_over_the_free_reactants_at_298_K_kJ_mol": {"ωB97M-V": 28.0, "PW6B95-D3(BJ)": 16.9, "PBE0-D3(BJ)": 16.2, "r²SCAN-D4": 14.0, "range": "14.0 kJ/mol, 75% of their mean size", "signs": "agree"}, "of_which_zero_point_kJ_mol": 7.8, "entropy_at_298_K_J_mol_K": -162.8, "parting": ["Pt–C 2.12 Å, order 0.73", "Al–H 1.60 Å, order 0.79"], "forming": ["Pt–H 2.38 Å, order 0.11", "Al–C 2.38 Å, order 0.32"], "other_bonds_between_the_two": ["Pt–Al 2.75 Å, order 0.25"], "charge_on_the_first_reactants_atoms_e": 0.25, "structure_Å": "Pt 0.00 0.00 0.00; C -1.85 0.64 -0.82; H -1.65 0.75 -1.89; H -2.62 -0.13 -0.69; H -2.29 1.63 -0.59; C 0.78 1.91 -0.14; H 0.97 2.28 0.88; H 0.10 2.61 -0.65; H 1.73 1.88 -0.69; C 1.57 -0.52 3.29; H 1.16 -0.97 4.20; H 1.24 0.53 3.27; H 2.67 -0.54 3.35; C 1.08 -1.23 2.07; C 1.74 -1.24 0.77; H 2.77 -0.92 0.59; C 0.96 -2.06 -0.12; H 1.23 -2.36 -1.13; C -0.27 -2.31 0.53; H -1.10 -2.88 0.12; C -0.15 -1.85 1.90; H -0.93 -1.92 2.66; H 0.35 0.00 -1.48; Al -1.85 1.45 1.42; H -1.87 3.03 1.21; H -3.20 0.68 1.76; H -0.54 0.89 2.15"}, {"saddle_between": "an intermediate with both the old and the new bonds and the products' complex, by descents in DFT", "imaginary_mode_cm-1": "112i", "enthalpy_over_the_free_reactants_at_298_K_kJ_mol": {"ωB97M-V": -21.1, "PW6B95-D3(BJ)": -30.6, "PBE0-D3(BJ)": -36.6, "r²SCAN-D4": -45.1, "range": "24.0 kJ/mol, 72% of their mean size", "signs": "agree"}, "of_which_zero_point_kJ_mol": 9.2, "entropy_at_298_K_J_mol_K": -164.7, "parting": ["Pt–C 2.65 Å, order 0.18", "Al–H 1.87 Å, order 0.30"], "forming": ["Pt–H 1.62 Å, order 0.56", "Al–C 2.01 Å, order 0.90"], "other_bonds_between_the_two": ["Pt–Al 2.62 Å, order 0.32"], "charge_on_the_first_reactants_atoms_e": 0.14, "structure_Å": "Pt 0.00 0.00 0.00; C -0.18 -1.84 1.91; H -1.07 -2.22 2.44; H 0.72 -2.37 2.25; H -0.08 -0.81 2.28; C -1.87 0.55 0.68; H -2.47 -0.34 0.91; H -2.40 1.17 -0.05; H -1.71 1.14 1.60; C 1.70 0.93 3.40; H 2.20 1.86 3.71; H 0.63 1.05 3.59; H 2.08 0.11 4.03; C 1.96 0.64 1.95; C 1.47 1.47 0.84; H 1.15 2.51 0.96; C 2.02 0.91 -0.37; H 2.03 1.37 -1.36; C 2.52 -0.36 -0.04; H 2.95 -1.08 -0.75; C 2.57 -0.46 1.41; H 2.96 -1.32 1.96; H -0.29 0.94 -1.16; Al -0.62 -2.55 0.08; H -0.84 -1.00 -0.95; H -2.14 -2.98 -0.08; H 0.51 -3.41 -0.65"}], "lowest_complexes_found": [{"what": "the products' complex", "enthalpy_over_the_free_reactants_at_298_K_kJ_mol": {"ωB97M-V": -119.3, "PW6B95-D3(BJ)": -122.8, "PBE0-D3(BJ)": -124.0, "r²SCAN-D4": -122.4, "range": "4.7 kJ/mol, 4% of their mean size", "signs": "agree"}, "entropy_at_298_K_J_mol_K": -157.7, "parting": ["Pt–C 3.77 Å, order 0.00", "Al–H 2.08 Å, order 0.16"], "forming": ["Pt–H 1.57 Å, order 0.70", "Al–C 1.97 Å, order 1.05"], "other_bonds_between_the_two": ["Pt–Al 2.80 Å, order 0.31"], "charge_on_the_first_reactants_atoms_e": 0.12}, {"what": "the reactants' complex", "enthalpy_over_the_free_reactants_at_298_K_kJ_mol": {"ωB97M-V": -58.2, "PBE0-D3(BJ)": -65.5, "r²SCAN-D4": -64.5, "range": "7.3 kJ/mol, 12% of their mean size", "signs": "agree"}, "entropy_at_298_K_J_mol_K": -163.3, "parting": ["Pt–C 2.07 Å, order 0.93", "Al–H 1.60 Å, order 0.92"], "forming": ["Pt–H 3.31 Å, order 0.02", "Al–C 3.07 Å, order 0.04"], "other_bonds_between_the_two": ["Pt–Al 2.77 Å, order 0.32", "H–Al 2.03 Å, order 0.19"], "charge_on_the_first_reactants_atoms_e": 0.35}, {"what": "an intermediate with both the old and the new bonds", "enthalpy_over_the_free_reactants_at_298_K_kJ_mol": {"ωB97M-V": -23.8, "PW6B95-D3(BJ)": -31.9, "PBE0-D3(BJ)": -45.1, "r²SCAN-D4": -54.4, "range": "30.6 kJ/mol, 79% of their mean size", "signs": "agree"}, "entropy_at_298_K_J_mol_K": -160.4, "parting": ["Pt–C 2.19 Å, order 0.55", "Al–H 1.75 Å, order 0.45"], "forming": ["Pt–H 1.72 Å, order 0.42", "Al–C 2.21 Å, order 0.48"], "other_bonds_between_the_two": ["Pt–Al 2.48 Å, order 0.46", "H–Al 1.98 Å, order 0.15"], "charge_on_the_first_reactants_atoms_e": 0.14}]}], "rates": {"°C": [100, 200, 300, 400], "log10_rate_constant_cm3_per_molecule_and_s": {"ωB97M-V": [-18.8, -17.8, -17.2, -16.7], "PW6B95-D3(BJ)": [-17.3, -16.6, -16.1, -15.8], "PBE0-D3(BJ)": [-17.2, -16.5, -16.1, -15.7], "r²SCAN-D4": [-16.9, -16.3, -15.9, -15.6], "range": [1.9, 1.5, 1.3, 1.1]}, "ωB97M-V_log10_chance_per_collision": [-9.5, -8.5, -7.9, -7.4], "ωB97M-V_limited_at_300_°C_by": "a saddle", "ωB97M-V_tunnelling_factor_at_the_highest_saddle": [1.1, 1.0, 1.0, 1.0]}, "notes_on_the_results": {"doubts": ["A complex didn't converge in PW6B95-D3(BJ)."]}, "run_times": ["search over shapes, conformers and spins, with the learned potential OrbMol-v2, 4 runs (4 to 23 atoms): 13 to 124 s each on 4 vCPUs (AMD EPYC, Intel Xeon).", "ωB97X-D3(BJ) relaxations and vibrations, and single points in four functionals, in PySCF, 2 runs (20 to 23 atoms): 1,893 to 2,024 s each on 8 vCPUs (AMD EPYC, Intel Xeon).", "ωB97X-D3(BJ) relaxations and vibrations, and single points in four functionals, in PySCF, 2 runs (4 to 7 atoms): 15 to 45 s each on 4 vCPUs (AMD EPYC).", "search for a reaction's path, with the learned potential OrbMol-v2, 2 runs (27 atoms): 1,037 to 1,764 s each on 16 vCPUs (AMD EPYC, Intel Xeon).", "ωB97X-D3(BJ) saddle search and vibrations, and single points in four functionals, in PySCF, 2 runs (27 atoms): 2,644 to 6,168 s each on 8 vCPUs (AMD EPYC).", "ωB97X-D3(BJ) relaxation of a complex, its vibrations, and single points in four functionals, in PySCF, 3 runs (27 atoms): 4,893 to 4,969 s each on 8 vCPUs (AMD EPYC)."]}